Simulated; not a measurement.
{"property": "cleavage with guests", "host": "Si", "host_structure": "diamond-cubic", "plane": "(1 1 1)", "guest": "Te on Si sites", "coverage": "1.95 per nm², which is 1 in 4 of the plane's own cells", "series": ["The cleavage of diamond-cubic Si on (1 1 1), with guests on Si sites, 1 in 4 cells", "The cleavage of diamond-cubic Si on (1 1 1), with Te on Si sites"], "definition": "The guests lie in an ordered sheet at the cut. The work of separation is the energy to part the crystal at a cut, per unit area, and so is the sum of the two new faces' energies. The rigid one moves the two sides apart with no atom relaxed, and the traction is its slope with the opening. The relaxed work's change for each guest is the guest's energy on the new face less that in the crystal, which is the segregation energy in Rice and Wang's theory of embrittlement. A negative one weakens the crystal. The number of guests is fixed, as in a fast fracture, and every cell is neutral. The relaxed work takes them from their lowest form in the crystal to their lowest on a face, and the rigid one parts the crystal as it has relaxed around them. The rigid values are those of one cut. The cut one layer further along, or one that leaves the guests on the other half, can be weaker. Other defects of the same atoms in the crystal, such as an interstitial guest beside a vacancy, weren't searched, and may be lower. The z axis is the plane's normal, so a slab's upper face is (1 1 1).", "method": "r²SCAN in VASP 6.6.1 (a patched build), on 48 sites that are 18.8 Å thick, in a cell of 7.69 × 7.69 Å at 60°, with about 12.5 Å of vacuum once they're apart. The learned potential PET-MAD ranked the plane's cuts, of which r²SCAN's lowest was taken, and searched the clean faces for a reconstruction in this cell. It then relaxed the guest from the faces' outermost Si sites, and from each sort of Si site in the crystal, in 99 relaxations. r²SCAN relaxed the lowest forms, and every value and structure here is DFT's. In the crystal the plane's lattice and the cell's lean were held, and its height relaxed on the coarser mesh, so the traction at no opening isn't quite zero. Moments were tried with the guest in the crystal and on a face. Proposed forms in which a layer peels off, or a whole dense plane of a clean face slides onto other sites, were left out, since in a metastable crystal they begin another phase. The slab's middle, with 16 of its atoms, was held as in the crystal. The rest was relaxed on 9 k-points, and the energy is on 25 k-points, with Gaussian smearing of 0.1 eV and, where its faces differ, a dipole correction. A relaxation had that only if the slab has a gap and its two vacuum levels differ by over 1 eV. The closed cell has the same points in the plane, and its cut was opened by lengthening its third vector, with fewer points along that as it opens. All values are from plane waves to 600 eV and the PAW datasets Si and Te (but Te_GW in HSE06). Stresses were corrected for the basis's Pulay stress. Moments, parallel on each face, were tried on the atoms that lose bonds, in the rigid cut and in any low slab with a gap under 0.6 eV. A magnetic state is given if it's over 4 meV lower, so where moments are just setting in, a traction can be too high by a few per cent of the peak. PBEsol and r²SCAN+rVV10 repeated the key energies, and the traction at r²SCAN's peak, as single points on its structures, strained to their own lattices, but for r²SCAN+rVV10, which is on r²SCAN's. HSE06 repeated the relaxed work on the unstrained structures and 4 k-points, with r²SCAN's change to the finer mesh added. The other functionals had the starting moments of r²SCAN's magnetic states, and tried no others. Bader's charges are from critic2. Its grid moves them by up to 0.07 e among the perfect crystal's like atoms, whose mean is given. In Si's buckled faces they make the raised atoms positive, though those are usually held to take the electrons, so they aren't a measure of how the dangling bonds are filled. Neighbours are listed out to 2.87 Å, or to 1.22 times the nearest one's distance if that is more, and gaps are those on the k-mesh. There is no spin–orbit coupling, zero-point motion or temperature.", "known_errors": "Values of this sort haven't been checked against measurements. In a few tests, a finer k-mesh, a thicker slab or single points in a second code, our DFT code, moved a guest's change in the relaxed work by about 0.01 eV, or under 1% of its cell's work. A harder search of 9 random cases moved none by over 0.01 eV. Those forms are included, but a face, or a guest on a site, may have a lower one too. The changes in the rigid work and the traction depend far more on the guest's form, and on how it lies to the cut: with N in AlN, two equally low forms give the first as 0.0 and −1.0 eV. ", "doubts": ["Some of these results are doubtful; see the notes after them."], "change_in_the_relaxed_work_eV_per_guest": {"r2SCAN": -3.12, "PBEsol": -2.32, "r2SCAN+rVV10": -3.08, "HSE06": -3.27}, "agreement_on_that_change": "The methods agree on the sign. They span 0.95 eV, or 32% of their mean size.", "change_in_the_relaxed_work_percent": {"r2SCAN": -32.1, "PBEsol": -25.6, "r2SCAN+rVV10": -29.2, "HSE06": -33.4}, "change_in_the_rigid_work_eV_per_guest": {"r2SCAN": -2.66, "PBEsol": -2.59, "r2SCAN+rVV10": -2.63}, "change_in_the_peak_traction_percent": {"r2SCAN": -24.0, "PBEsol": -21.4, "r2SCAN+rVV10": -23.0}, "agreement_on_the_traction's_change": "The methods agree on the sign. They span 2.6 percentage points, or 11% of their mean size.", "relaxed_work_of_separation_J_per_m2": {"with_guests": {"r2SCAN": 2.06, "PBEsol": 2.11, "r2SCAN+rVV10": 2.34, "HSE06": 2.04}, "clean": {"r2SCAN": 3.03, "PBEsol": 2.84, "r2SCAN+rVV10": 3.3, "HSE06": 3.06}}, "peak_traction_GPa": {"with_guests": {"r2SCAN": 16.9, "PBEsol": 16.8, "r2SCAN+rVV10": 17.5}, "clean": {"r2SCAN": 22.2, "PBEsol": 21.4, "r2SCAN+rVV10": 22.7}}, "cut": {"bonds_broken_in_the_cell": "4 Si–Si of 2.36 Å", "outermost_atoms": "4 Si on both faces", "gap_between_its_atomic_planes_ang": 2.36}, "perfect_crystal_r2SCAN": {"space_group": "Fd-3m (227)", "conventional_cell_to_which_the_indices_refer": {"a_ang": 5.44}, "gap_eV": 0.8, "atoms": [{"element": "Si", "neighbours_ang": "4 Si at 2.356", "bader_charge_e": 0.0}]}, "guest_in_the_crystal_r2SCAN": {"distance_from_the_cut's_middle_ang": 1.28, "neighbours_ang": "1 Si at 2.615, 3 Si at 2.703", "bader_charge_e": -0.52, "expansion_along_the_normal_ang": 0.11, "gap_eV": 0.0, "starts_on_the_coarser_mesh": [{"start": "one of the search's", "ended": "as the one given"}, {"start": "a shake of the best", "energy_eV": 0.0}], "structure": {"cell_ang": [[7.693, 0.0, 0.0], [3.847, 6.663, 0.0], [0.0, 0.0, 18.957]], "atoms_ang": ["Si 1.923 1.110 1.377", "Si 3.868 2.233 2.021", "Si 3.847 2.221 4.376", "Si 5.770 3.331 5.156", "Si 5.770 3.331 7.504", "Si 7.688 4.439 8.293", "Si 7.685 4.437 10.646", "Si 9.617 5.552 11.380", "Si 9.617 5.552 13.719", "Si 11.515 6.648 14.556", "Si 11.240 6.489 16.872", "Si 3.844 4.443 1.216", "Si 5.770 5.527 2.021", "Si 5.770 5.552 4.376", "Si 7.696 6.661 5.155", "Si 7.693 6.663 7.514", "Si 9.617 7.779 8.293", "Si 9.617 7.783 10.646", "Si 11.539 8.884 11.451", "Si 11.539 8.884 13.816", "Si 13.463 10.023 14.556", "Si 13.463 10.340 16.872", "Si 15.426 11.081 17.825", "Si 5.770 1.107 1.216", "Si 7.672 2.233 2.021", "Si 7.693 2.221 4.376", "Si 9.617 3.334 5.155", "Si 9.617 3.331 7.514", "Si 11.545 4.439 8.293", "Si 11.549 4.437 10.646", "Si 13.463 5.552 11.451", "Si 13.463 5.551 13.816", "Si 15.411 6.648 14.556", "Si 15.687 6.489 16.872", "Si 17.310 7.819 17.825", "Si 7.696 4.443 1.216", "Si 9.617 5.552 2.002", "Si 9.617 5.552 4.362", "Si 11.537 6.661 5.155", "Si 11.540 6.663 7.514", "Si 13.463 7.773 8.302", "Si 13.463 7.773 10.664", "Si 15.387 8.884 11.451", "Si 15.388 8.884 13.816", "Si 17.310 9.994 14.602", "Si 17.310 9.994 16.959", "Si 19.194 11.081 17.825", "Te 13.463 7.773 17.718"]}}, "guest_on_a_face_r2SCAN": {"face": "upper", "height_over_the_host's_outermost_atom_ang": -0.08, "neighbours_ang": "1 Si at 2.598, 2 Si at 2.626", "bader_charge_e": -0.52, "moment_muB": 0.02, "slab_gap_eV": 0.2, "ionisation_energy_of_the_highest_filled_level_which_may_be_a_surface_state_eV": {"upper_face": 5.03, "lower_face": 4.93}, "moment_muB_per_cell": 2.0, "starts_on_the_coarser_mesh": [{"start": "one of the search's", "energy_eV": 0.14, "face": "upper", "height_over_the_host's_outermost_atom_ang": -0.03, "neighbours_ang": "3 Si at 2.617"}, {"start": "one of the search's", "energy_eV": 0.57, "face": "upper", "height_over_the_host's_outermost_atom_ang": 0.05, "neighbours_ang": "1 Si at 2.615, 2 Si at 2.636"}, {"start": "a trial of moments on the proposal", "energy_eV": 0.21, "face": "upper", "height_over_the_host's_outermost_atom_ang": 0.2, "neighbours_ang": "3 Si at 2.617", "moment_muB": 0.01}, {"start": "a trial of moments on the proposal", "energy_eV": 0.58, "face": "upper", "height_over_the_host's_outermost_atom_ang": 0.04, "neighbours_ang": "1 Si at 2.615, 2 Si at 2.637"}, {"start": "a shake of the best", "energy_eV": 0.14, "face": "upper", "height_over_the_host's_outermost_atom_ang": -0.03, "neighbours_ang": "3 Si at 2.618"}, {"start": "a shake of a magnetic form", "ended": "as the one given"}], "structure": {"cell_ang": [[7.693, 0.0, 0.0], [3.847, 6.663, 0.0], [0.0, 0.0, 29.0]], "atoms_ang": ["Si 1.920 0.048 5.844", "Si 3.845 1.156 6.391", "Si 3.844 2.316 9.358", "Si 5.767 3.332 10.244", "Si 5.768 3.331 12.532", "Si 7.691 4.442 13.317", "Si 7.691 4.442 15.672", "Si 9.614 5.552 16.458", "Si 9.606 5.563 18.804", "Si 11.534 6.649 19.596", "Si 11.425 6.836 21.940", "Si 13.471 7.734 22.615", "Si 3.844 3.347 7.145", "Si 5.767 4.736 7.153", "Si 5.767 5.502 9.388", "Si 7.691 6.681 10.087", "Si 7.691 6.663 12.532", "Si 9.614 7.773 13.317", "Si 9.614 7.773 15.672", "Si 11.538 8.883 16.458", "Si 11.534 8.882 18.828", "Si 13.478 10.004 19.565", "Si 13.380 9.946 21.919", "Si 5.767 0.047 5.839", "Si 7.690 1.157 6.392", "Si 7.691 2.316 9.357", "Si 9.614 3.332 10.244", "Si 9.614 3.331 12.532", "Si 11.538 4.442 13.317", "Si 11.538 4.442 15.672", "Si 13.461 5.552 16.458", "Si 13.466 5.554 18.821", "Si 15.384 6.662 19.613", "Si 15.486 6.722 21.977", "Si 17.297 7.765 23.120", "Si 7.691 3.348 7.144", "Si 9.614 4.737 7.152", "Si 9.614 5.501 9.387", "Si 11.537 6.681 10.087", "Si 11.538 6.663 12.532", "Si 13.461 7.773 13.317", "Si 13.461 7.773 15.672", "Si 15.384 8.883 16.458", "Si 15.390 8.871 18.805", "Si 17.295 9.998 19.597", "Si 17.402 9.807 21.942", "Si 19.203 11.133 22.613", "Te 15.410 11.118 23.039"]}}, "clean_slab_r2SCAN": {"ionisation_energy_of_the_highest_filled_level_which_may_be_a_surface_state_eV": 4.97, "largest_move_from_the_crystal's_sites_ang": 1.62, "gain_over_the_plane's_own_cell_by_reconstructing_J_per_m2": 0.12}, "rigid_opening_with_guests_r2SCAN": {"columns": ["opening_ang", "energy_J_per_m2", "traction_GPa", "gap_eV", "largest_moment_muB"], "rows": ["0 | 0.0 | -0.26 | 0.0 | –", "0.25 | 0.209 | 14.1 | 0.0 | –", "0.45 | 0.528 | 16.9 | 0.0 | –", "0.65 | 0.863 | 16.1 | 0.0 | 0.14", "0.9 | 1.245 | 14.1 | 0.0 | 0.19", "1.4 | 1.826 | 9.0 | 0.0 | 0.23", "2.2 | 2.249 | 2.1 | 0.0 | 0.25", "apart | 2.362 | – | 0.0 | 0.26"]}, "rigid_opening_clean_r2SCAN": {"columns": ["opening_ang", "energy_J_per_m2", "traction_GPa", "gap_eV", "largest_moment_muB"], "rows": ["0 | 0.0 | 0.01 | 0.81 | –", "0.25 | 0.252 | 17.1 | 0.78 | –", "0.45 | 0.648 | 21.6 | 0.74 | –", "0.6 | 0.979 | 22.2 | 0.7 | –", "0.65 | 1.09 | 22.2 | 0.68 | –", "0.9 | 1.627 | 20.5 | 0.51 | –", "1.4 | 2.517 | 13.9 | 0.2 | 0.09", "2.2 | 3.052 | 2.63 | 0.53 | 0.24", "apart | 3.193 | – | 0.68 | 0.26"]}, "notes_on_the_results": {"doubts": ["The clean slab's relaxation reaches its held middle, whose bonds changed by up to 4.2% and whose forces reach 0.6 eV/Å. So a thicker slab may give a lower work."]}, "run_times": ["r²SCAN relaxation of the crystal, in VASP (2 atoms): 70 s on 16 vCPUs (AMD EPYC).", "a search of cuts and their faces on the learned potential PET-MAD (12 atoms): 92 s on 16 vCPUs (AMD EPYC).", "r²SCAN relaxation of a slab, in VASP, 2 runs (12 atoms): 86 to 318 s each on 16 vCPUs (AMD EPYC).", "r²SCAN relaxation of a slab, from a shake, in VASP (12 atoms): 446 s on 16 vCPUs (AMD EPYC).", "a search of faces in a wider cell on the learned potential PET-MAD (48 atoms): 636 s on 16 vCPUs (AMD EPYC).", "r²SCAN relaxation of a slab, in VASP, 6 runs (48 atoms): 457 to 4,030 s each on 32 vCPUs (AMD EPYC, Intel Xeon).", "r²SCAN trial of moments, in VASP, 4 runs (48 atoms): 219 to 1,223 s each on 32 vCPUs (AMD EPYC).", "r²SCAN relaxation of a slab, from a shake, in VASP, 3 runs (48 atoms): 593 to 1,946 s each on 32 vCPUs (AMD EPYC).", "a search of a guest's sites on the learned potential PET-MAD (48 atoms): 396 s on 16 vCPUs (AMD EPYC).", "r²SCAN single point of the closed cell, in VASP, 5 runs (48 atoms): 81 to 318 s each on 32 vCPUs (AMD EPYC, Intel Xeon).", "r²SCAN single point of a slab, in VASP, 6 runs (48 atoms): 183 to 2,846 s each on 32 vCPUs (AMD EPYC).", "r²SCAN single point of a partly opened cut, in VASP, 13 runs (48 atoms): 276 to 1,161 s each on 32 vCPUs (AMD EPYC, Intel Xeon).", "PBEsol relaxation of the crystal, in VASP (2 atoms): 32 s on 16 vCPUs (AMD EPYC).", "PBEsol single point of the closed cell, in VASP, 2 runs (48 atoms): 170 to 219 s each on 32 vCPUs (AMD EPYC).", "PBEsol single point of a slab, in VASP, 4 runs (48 atoms): 252 to 812 s each on 32 vCPUs (AMD EPYC, Intel Xeon).", "PBEsol single point of a partly opened cut, in VASP, 2 runs (48 atoms): 192 to 213 s each on 32 vCPUs (AMD EPYC).", "r²SCAN+rVV10 single point of the closed cell, in VASP, 2 runs (48 atoms): 170 to 308 s each on 32 vCPUs (AMD EPYC).", "r²SCAN+rVV10 single point of a slab, in VASP, 4 runs (48 atoms): 531 to 1,698 s each on 32 vCPUs (AMD EPYC, Intel Xeon).", "r²SCAN+rVV10 single point of a partly opened cut, in VASP, 2 runs (48 atoms): 351 to 390 s each on 32 vCPUs (AMD EPYC).", "HSE06 single point of the closed cell, in VASP, 2 runs (48 atoms): 252 to 446 s each on 32 vCPUs (AMD EPYC).", "HSE06 single point of a slab, in VASP, 2 runs (48 atoms): 743 to 2,231 s each on 32 vCPUs (AMD EPYC).", "r²SCAN relaxation of the crystal with its guest, in VASP (48 atoms): 632 s on 32 vCPUs (Intel Xeon).", "r²SCAN relaxation of the crystal with its guest, from a shake, in VASP (48 atoms): 257 s on 32 vCPUs (AMD EPYC)."]}